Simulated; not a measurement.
{"formula": "Y(HF)(BF4)2F", "space_group": "P2_1/m", "property": "effective masses", "method": {"name": "r²SCAN without spin–orbit coupling or phonons, as the bare bands' conductivity masses, averaged over each edge's carriers at 300 K", "program": "The DFT code and BoltzTraP2 26.3.1"}, "notes": ["A carrier's mass is the harmonic mean over directions.", "The distance to the next band is the least at one k-point, among the states within 0.1 eV of the edge.", "Values are capped at 50 mₑ. A heavier mass is only rough, and the interpolation's noise can make it far too light.", "Coordinates of k are in the reciprocal axes of the conventional cell.", "The remaining notes are on the crystal's structure and ground state.", "The gap of a halide in r²SCAN is typically 25 to 35% too narrow, by our tests."], "caution": "Some of these results are doubtful; see the notes after them.", "structure": {"cell": {"a": 6.956, "b": 5.666, "c": 8.599, "beta": 113.27}, "sites": [["Y", "2e", 0.2281, 0.25, 0.154], ["B", "2e", 0.4226, 0.25, 0.8104], ["B", "2e", 0.7405, 0.25, 0.5506], ["H", "2e", 0.9393, 0.25, 0.3522], ["F", "2a", 0, 0, 0], ["F", "2e", 0.2743, 0.25, 0.8841], ["F", "2e", 0.3317, 0.25, 0.639], ["F", "2e", 0.5662, 0.25, 0.3974], ["F", "2e", 0.922, 0.25, 0.5197], ["F", "2e", 0.9398, 0.25, 0.2404], ["F", "4f", 0.2613, 0.5491, 0.3541], ["F", "4f", 0.4466, 0.5481, 0.13]], "relaxed_in": "r²SCAN", "starting_structure": "a guess, made by putting other elements into another crystal's structure, and relaxing or resizing it with learned potentials"}, "values": {"electron_mass_mₑ": 3.5, "electron_masses_by_direction_mₑ": {"along b": 1.7, "at 9° from the normal to the bc plane": 6.1, "at 9° from c": 10}, "electron_density_of_states_mass_mₑ": 3.9, "effective_density_of_conduction_states_at_300_K_per_cm3": 1.9e+20, "conduction_bottom_at": "zone-boundary point k = (0.5, 0, 0)", "distance_to_the_next_conduction_band_eV": 0.03, "hole_mass_mₑ": 5.7, "hole_masses_by_direction_mₑ": {"along b": 2.1, "along [101]": 23, "at 12° from [10−1]": "over 50"}, "hole_density_of_states_mass_mₑ": 8.4, "effective_density_of_valence_states_at_300_K_per_cm3": 6.1e+20, "valence_top_at": "zone-boundary point k = (0, 0, 0.5)", "distance_to_the_next_valence_band_eV": 0.05}, "ground_state": {"method": "r²SCAN", "program": "dft", "energy_above_hull_meV_per_atom": 0, "magnetic_order": "none"}, "notes_on_the_results": {"notes": ["The valence band comes within 0.02 eV of its top at the zone-boundary point k = (0.5, 0, 0) too.", "Holes, whose edge lies at the zone-boundary point k = (0, 0, 0.5): 2.10 mₑ along b, 22.9 along [101] and 490 at 12° from [10−1], with a harmonic mean of 5.74. Their band comes within 0.02 eV of that edge at the zone-boundary point k = (0.5, 0, 0), where the gap counts as direct. Their density-of-states mass, with all bands and valleys, is 8.42 mₑ. At the edge's own wavevector, the next band lies 0.15 eV lower. Among the states within 0.1 eV of the edge, that vertical distance falls to about 0.05 eV."], "on_the_method": {"known_error": "We have no test on bands as narrow as its electrons' and holes', whose masses depend strongly on the functional, and whose real carriers often hop as small polarons."}}, "run_times": {"this_property": ["r²SCAN single point with band energies, 4 runs (28 atoms, 36 k-points): from 13 s (bands at 56 k-points) to 50 s (bands at 320 k-points) on 16 vCPUs (Intel Xeon), summing to 2.1 min.", "BoltzTraP2, band interpolation and Boltzmann transport (28 atoms, 11 bands, 275 irreducible k-points): 5 s on 4 vCPUs (AMD EPYC).", "Together these used 34 vCPU-minutes."]}}